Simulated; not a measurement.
{"series": "Crystals of V and Zn", "what_changes": "the composition, and with it the structure", "about": "These values are gathered from the members' own records, and the series may have further members that aren't given here. A pair of members is compared in the methods that have both. The methods disagree on it if two put it in opposite orders, each by more than any stated margin, and it's otherwise too close to tell if one is within that margin. Signs are counted likewise. A percentage is null where the mean size is within the margin. Agreement between methods doesn't show that they're right.", "quantities": [{"quantity": "the static energy of formation from the elements, in eV an atom", "methods_and_checks": ["Plane-wave PAW DFT, with no Hubbard U or spin–orbit coupling. rev-vdW-DF2 made the structures, and the other functionals are single points on those. Each energy had a search for lower electronic states, and is extrapolated to no smearing. optB88-vdW is close kin to rev-vdW-DF2, so their agreement shows little, and RPBE has no dispersion, which leaves layered and molecular crystals strained or unbound. This sort of solid hasn't been checked against measurements here."], "members": [{"member": "V4Zn5 in I4/mmm (139)", "rev-vdW-DF2": -0.05, "r²SCAN+rVV10": -0.088, "optB88-vdW": -0.049, "RPBE": -0.044}, {"member": "VZn3 in Pm-3m (221)", "rev-vdW-DF2": -0.054, "r²SCAN+rVV10": -0.098, "optB88-vdW": -0.05, "RPBE": -0.035}], "agreement": {"margin": 0.01, "all methods": {"on_each_member's_sign": {"agree": 2, "disagree": 0}, "on_each_pair's_order": {"agree": 0, "disagree": 0, "too_close_to_tell": 1}}, "r²SCAN+rVV10 against rev-vdW-DF2": {"on_each_member's_sign": {"agree": 2, "disagree": 0}, "on_each_pair's_order": {"agree": 0, "disagree": 0, "too_close_to_tell": 1}, "mean_difference": -0.041, "mean_absolute_difference_as_percent_of_the_mean_size": 78.8, "mean_absolute_difference_in_changes_between_members_as_percent_of_their_mean_size": null}, "optB88-vdW against rev-vdW-DF2": {"on_each_member's_sign": {"agree": 2, "disagree": 0}, "on_each_pair's_order": {"agree": 0, "disagree": 0, "too_close_to_tell": 1}, "mean_difference": 0.0025, "mean_absolute_difference_as_percent_of_the_mean_size": 4.8, "mean_absolute_difference_in_changes_between_members_as_percent_of_their_mean_size": null}, "RPBE against rev-vdW-DF2": {"on_each_member's_sign": {"agree": 2, "disagree": 0}, "on_each_pair's_order": {"agree": 0, "disagree": 0, "too_close_to_tell": 1}, "mean_difference": 0.0125, "mean_absolute_difference_as_percent_of_the_mean_size": 24.0, "mean_absolute_difference_in_changes_between_members_as_percent_of_their_mean_size": null}}}]}